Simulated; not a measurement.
{"material": "amorphous Ge₂₈Te₇₂", "family": "chalcogenide glasses", "design": {"Ge": 28, "As": 0, "Sb": 0, "Si": 0, "Ga": 0, "chalcogens": {"Te": 100}}, "nominal_atomic_percent": {"Ge": 28, "Te": 72.0}, "method": "One small cell of this glass, which a learned potential quenched from the melt. r²SCAN-D3 in the DFT code relaxed the atoms without spin, in a cell whose volume the potential had set, and HSE06 was run on the result. A gap lies between a cell's highest filled and lowest empty levels at Γ. The gap without tail states leaves about four orbitals per hundred atoms out of each band. The formation energy is from the elements' crystals, with no correction. The quench is many orders of magnitude faster than any real melt's, and the glass has no hydrogen or pores, so a deposited film may be denser or lighter. This composition may crystallise or unmix when it is really melted. In tests r²SCAN-D3 lowered the potential's resting cells by 20 to 75 meV/atom, so the potential's structures are approximate.", "check_against_measurements": "None of these values has been checked against measurements.", "atoms_in_the_cell": {"Ge": 23, "Te": 58}, "shows_crystalline_order": false, "formation_energy_ev_per_atom": 0.069, "r2scan_gap_ev": 0.341, "r2scan_gap_without_tail_states_ev": 0.847, "hse06_gap_ev": 0.56, "hse06_gap_without_tail_states_ev": 1.168, "relaxation": {"converged": true, "steps": 17, "energy_change_ev": -2.613, "largest_force_left_ev_per_angstrom": 0.047}, "structure_from_the_learned_potential": {"cubic_cell_side_angstrom": 14.151, "positions_angstrom": {"Ge": [[11.941, 9.191, 4.424], [11.724, 2.744, 1.679], [7.842, 6.832, 10.385], [13.457, 6.173, 0.647], [2.804, 0.472, 6.27], [11.979, 12.127, 10.326], [7.571, 4.831, 6.91], [5.265, 7.148, 0.275], [9.961, 7.279, 7.375], [10.035, 5.996, 3.411], [7.334, 13.302, 9.264], [2.473, 6.85, 3.049], [4.068, 4.745, 11.858], [3.142, 12.925, 13.264], [9.406, 10.185, 1.798], [11.836, 9.943, 11.87], [5.048, 11.542, 7.346], [11.911, 1.674, 8.046], [5.947, 7.743, 12.043], [13.574, 12.067, 6.717], [4.175, 8.502, 5.308], [12.13, 13.283, 3.008], [9.563, 0.964, 10.95]], "Te": [[3.127, 2.252, 4.368], [13.695, 1.097, 2.299], [8.195, 6.954, 5.386], [6.214, 3.988, 10.497], [4.249, 1.338, 8.258], [0.976, 4.857, 2.222], [2.997, 8.33, 0.941], [8.776, 12.66, 11.407], [7.709, 13.573, 3.582], [10.271, 0.077, 4.562], [5.222, 4.979, 8.049], [12.185, 0.875, 10.687], [13.261, 10.425, 14.045], [0.525, 7.463, 12.81], [11.699, 7.748, 2.112], [4.555, 6.043, 4.497], [6.028, 10.332, 12.429], [9.576, 4.978, 8.671], [13.666, 11.343, 4.093], [9.022, 8.962, 9.118], [11.202, 11.785, 7.788], [8.406, 5.071, 1.537], [7.605, 11.883, 7.085], [0.519, 11.704, 10.282], [3.124, 12.729, 1.695], [1.888, 3.431, 11.322], [9.695, 1.263, 0.754], [9.276, 6.704, 12.639], [12.136, 4.239, 13.694], [1.51, 3.921, 8.18], [4.828, 0.782, 1.551], [6.958, 8.066, 2.131], [6.664, 3.496, 3.052], [4.543, 13.039, 9.568], [0.205, 0.406, 6.995], [11.422, 3.897, 4.057], [7.573, 12.13, 1.26], [9.638, 10.347, 4.542], [8.476, 1.464, 8.619], [5.509, 10.024, 3.626], [12.924, 4.15, 8.546], [5.151, 0.407, 12.928], [12.758, 7.691, 10.826], [11.269, 12.193, 0.71], [9.376, 9.458, 12.857], [3.64, 7.163, 10.968], [0.924, 14.017, 12.51], [1.151, 3.924, 5.324], [7.649, 2.62, 5.523], [8.697, 2.678, 12.735], [3.299, 10.614, 12.05], [1.561, 8.469, 4.916], [1.485, 2.276, 13.869], [12.398, 7.625, 6.498], [3.674, 12.368, 5.283], [4.706, 9.0, 7.812], [4.778, 4.569, 0.228], [0.957, 10.315, 7.91]]}}, "structure_relaxed_by_dft": {"cubic_cell_side_angstrom": 14.151, "positions_angstrom": {"Ge": [[11.833, 9.247, 4.26], [11.709, 2.831, 1.748], [7.875, 6.623, 10.505], [13.658, 6.238, 0.92], [2.704, 0.126, 6.378], [12.376, 12.299, 10.355], [7.424, 4.622, 6.931], [5.306, 7.194, 0.126], [9.704, 7.19, 7.362], [10.25, 6.238, 3.762], [7.48, 13.18, 9.324], [2.597, 6.779, 3.124], [3.868, 4.802, 11.888], [2.999, 12.994, 13.645], [9.441, 10.281, 1.453], [12.2, 9.785, 11.559], [5.245, 11.401, 7.327], [11.829, 1.791, 7.61], [6.012, 7.849, 11.924], [13.575, 12.228, 6.628], [4.108, 8.407, 5.495], [12.067, 13.135, 2.71], [9.771, 1.12, 10.823]], "Te": [[3.438, 2.272, 4.876], [13.663, 1.065, 2.252], [7.704, 6.874, 5.629], [5.798, 3.601, 10.609], [4.134, 1.105, 8.377], [1.161, 4.762, 2.243], [3.202, 8.473, 1.164], [8.905, 12.864, 11.518], [7.62, 13.194, 3.72], [10.106, 0.355, 3.886], [5.047, 4.693, 8.148], [12.293, 1.2, 10.227], [13.655, 10.123, 13.855], [0.785, 7.544, 13.073], [11.773, 7.88, 1.955], [4.512, 5.939, 4.756], [6.059, 10.471, 12.302], [9.59, 4.677, 8.445], [13.621, 11.317, 3.997], [9.341, 8.714, 9.423], [11.387, 11.65, 7.898], [8.46, 5.282, 1.602], [7.823, 11.801, 7.129], [0.93, 12.253, 9.868], [2.644, 13.042, 2.117], [1.387, 3.993, 11.612], [9.565, 1.544, 0.875], [9.425, 6.721, 12.734], [12.066, 4.527, 13.938], [1.491, 3.891, 8.328], [4.061, 1.265, 1.982], [7.045, 7.653, 2.044], [6.696, 3.464, 2.901], [4.739, 12.816, 9.613], [14.082, 0.656, 6.275], [11.537, 3.917, 4.089], [7.455, 12.175, 1.188], [9.582, 10.45, 4.264], [8.308, 1.437, 8.66], [5.634, 9.971, 4.046], [12.864, 4.307, 7.99], [4.893, 0.538, 13.325], [13.063, 7.317, 11.029], [11.419, 12.083, 0.42], [9.61, 9.505, 12.595], [3.606, 7.229, 10.955], [0.628, 13.674, 12.742], [1.129, 3.779, 5.523], [7.631, 2.558, 5.295], [9.012, 2.878, 12.591], [3.27, 10.605, 12.613], [1.513, 8.368, 4.948], [0.791, 2.131, 13.615], [12.098, 7.352, 6.129], [4.026, 12.126, 5.08], [4.639, 8.929, 7.993], [4.658, 4.65, 0.224], [1.251, 10.687, 7.582]]}}, "run_times": ["a learned potential's quench at 0.5 K/ps in LAMMPS, 4 melts to a run, 4 runs (400 atoms): 4,784 to 4,905 s each on 4 vCPUs (AMD EPYC).", "a learned potential's quench of 6 small cells in LAMMPS (79 atoms): 164 s on 4 vCPUs (AMD EPYC).", "r²SCAN-D3 relaxation, 6 runs (79 to 81 atoms): 279 to 369 s each on 16 vCPUs (Intel Xeon).", "r²SCAN-D3 single point, 6 runs (79 to 81 atoms): 12 to 25 s each on 16 vCPUs (AMD EPYC, Intel Xeon).", "HSE06 single point, 6 runs (79 to 81 atoms): 42 to 66 s each on 16 vCPUs (Intel Xeon)."]}